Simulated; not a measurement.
{"material": "P-31m Ta₂N(11-2-1) on Pbcm PbO(100)", "family": "metals on semiconductors and insulators", "design": {"substrate": "PbO", "film": "Ta2N", "fit": 1}, "method": "One abrupt interface between two stoichiometric slabs in vacuum, at 0 K, with the film strained to the substrate. Indices are on the axes of each space group's standard setting. Each crystal was relaxed beforehand in r²SCAN+rVV10 in VASP. The learned potential PET-MAD ranked its faces and endings, and with D3 chose the arrangement, and but for magnetic metals and some other magnets set the film's thinning and inner displacements and each slab's far face, which DFT holds as they are. r²SCAN+rVV10 in our DFT code (PAW, 480 eV, dipole correction) relaxed up to 6 Å on each side of the interface, and the same atoms of each slab alone, for up to three pairs of endings. The values are those of the pair with the highest work of separation less the cost of its two cuts, which is the potential's less what the bare slabs gain in DFT. Band edges are those of the unstrained bulk crystals in HSE06, plus any spin–orbit shift from r²SCAN in VASP, lined up by the atoms' potentials in each slab's middle, and followed to the interface along any field there.", "check_against_measurements": {"summary": "The barriers were compared with published measurements on 249 pairs, whatever face was measured and with a pair's two barriers related by its measured gap, and were 0.45 eV off for electrons and 0.53 for holes (root mean square), with the largest misses on wide gaps. Their differences between two substrates under one metal beat predicting none, though for electrons only narrowly without the gaps of over 5 eV, but those between two metals on one substrate didn't: they were 0.44 eV off against 0.38, though 70% of those measured at 0.2 eV or more had the right sign. The works were compared with those of 62 pairs, mostly from liquid drops on ceramics or glass and then raised by 28% (the median by which the solid metals' calculated surface energies exceed their liquids' measured surface tensions), and were 0.76 J/m² too high on average, most of all on nitrides, SiC and diamond, and their differences were worse than predicting none (1.04 against 0.54 J/m²). The dipole is unchecked. Where two metals' barriers were calculated to differ by 0.65 eV or more, the measured difference was typically a third of that, so a ranking of metals is the calculation's, and may not hold in real contacts. The 25 electron barriers that were calculated at 0.6 eV or less, with 1.5 eV or more for holes, were 0.5 eV too low on average. About a fifth of the library was added after this comparison: most of its magnets, ordered alloys and semimetals, every crystal of over 24 atoms, and those with Pr, Nd or a noble gas. Eleven electron barriers with those metals, seven of them Cr's, were then 0.77 eV off, or 0.43 without Cr on BN, which was 2.2 eV too low. Three more were stopped unfinished.", "properties": {"electron barrier": {"bar": "missed, with an error in a change of substrate of 0.63 eV, against a bar of 0.40 and 1.31 for predicting no change", "least_change_taken_as_resolved": "0.65 eV"}, "hole barrier": {"bar": "missed, with an error in a change of substrate of 0.80 eV, against a bar of 0.40 and 1.71 for predicting no change", "least_change_taken_as_resolved": "0.8 eV"}}, "failed": {"a barrier's change between two metals on one substrate": "an error of 0.44 eV, against a bar of 0.40 and 0.38 for predicting no change", "work of separation": "an error in a change of 1.04 J/m², against a bar of 0.45 and 0.54 for predicting no change"}}, "known_limit": "Against measurements of liquid metals on crystals with a gap, this method's works of separation did worse than predicting no change. They are those of ideal, clean faces, and can be many times the measured ones, above all on diamond, SiC and nitrides.", "warnings": ["Nothing tests how far the two crystals would react in time, or whether this interface could be grown. Other faces, endings or oxygen contents can give very different values."], "caution": "Some of these results are doubtful; see the notes after them.", "substrate": {"formula": "PbO", "space_group": "Pbcm", "lattice_lengths_A": [5.915, 5.502, 4.724], "face": "(100)", "cells_in_the_ending": 1, "outer_planes_before_relaxing": "Pb₂, O₂ at 0.6 Å, O₂ at 2.2 Å, Pb₂ at 2.7 Å", "on_the_relaxed_bare_face": "each element's outermost atom lies at a depth of 0.0 Å for Pb and 0.6 Å for O", "hse06_gap_eV": 2.9, "r2scan_rvv10_gap_without_spin_orbit_coupling_eV": 2.45, "spin_orbit_coupling_included": true, "bare_ionisation_energy_eV": 5.45, "bare_electron_affinity_eV": 2.55}, "film": {"formula": "Ta2N", "space_group": "P-31m", "lattice_lengths_A": [5.279, 5.279, 4.923], "face": "(11-2-1)", "cells_in_the_ending": 1, "outer_planes_before_relaxing": "Ta₃N₂, Ta₃ at 0.4 Å, N at 1.3 Å, Ta₃N₂ at 2.4 Å", "on_the_relaxed_bare_face": "each element's outermost atom lies at a depth of 0.0 Å for N and 0.1 Å for Ta", "note": "The lattice lengths are the unstrained crystal's, and the bare levels the strained film's.", "bare_work_function_eV": 4.38}, "fit": "1 cell of Ta₂N(11-2-1) on 2 of PbO(100), with [1-21-3] along [01-1], in 52.0 Å² and 109 atoms; the film is strained by +3.3% and −1.5% in the plane and −0.4% along its normal", "values": {"electron_barrier_eV": 0.2, "hole_barrier_eV": 2.7, "work_of_separation_J_per_m2": 0.89, "shortest_distance_across_A": 1.94, "interface_dipole_eV": 1.63}, "standard_errors": {}, "definitions": {"electron_barrier_eV": "The substrate's conduction edge less the Fermi level.", "hole_barrier_eV": "The Fermi level less the substrate's valence edge.", "work_of_separation_J_per_m2": "The energy to part the interface into two relaxed slabs, with the film still strained.", "shortest_distance_across_A": "The shortest distance between an atom of the substrate and one of the film.", "interface_dipole_eV": "How far joining raises the film's levels against the substrate's, from where a common vacuum level puts them."}, "search": ["the learned potential PET-MAD, with D3's dispersion, relaxed 32 placings of 2 pairs of endings, and has a work of separation of 1.04 J/m² for this one", "PbO ends, before relaxing and in one cell of its face, in Pb₂, O₂ at 0.6 Å, O₂ at 2.2 Å, Pb₂ at 2.7 Å", "Ta₂N ends, before relaxing and in one cell of its face, in Ta₃N₂, Ta₃ at 0.4 Å, N at 1.3 Å, Ta₃N₂ at 2.4 Å"], "other_endings": ["in the same DFT with Ta₂N ending in N, Ta₃N₂ at 1.1 Å, Ta₃ at 1.3 Å, N at 2.3 Å, which ranks 0.23 J/m² behind: electron barrier 0.59 eV, hole barrier 2.31 eV, dipole +1.07 eV and work of separation 0.68 J/m², with a bare work function of 4.20 eV for Ta₂N and N–O nearest across (its joined cell's furthest atom, of N, moved 0.28 Å)"], "bonding": "shortest distance across 1.94 Å (Ta–O, the film's atom first); contacts within 1.17 times their covalent radii and 0.7 Å of both atoms' shortest: Ta–O 1.9 per nm² at 1.94 Å, Ta–Pb 9.6 per nm² at 2.99–3.46 Å", "structure": {"cell_A": [[4.724, 5.502, 0.0], [-4.724, 5.502, 0.0], [0.0, 0.0, 48.0]], "symbols": "Pb Pb O O O O Pb Pb Pb Pb O O O O Pb Pb Pb Pb O O O O Pb Pb Pb Pb O O O O Pb Pb Pb Pb O O O O Pb Pb Pb Pb O O O O Pb Pb Pb Pb O O O O Pb Pb Pb Pb O O O O Pb Pb N Ta Ta Ta N N Ta Ta Ta N Ta Ta Ta N N Ta Ta Ta N Ta Ta Ta N N Ta Ta Ta N Ta Ta Ta N N Ta Ta Ta N Ta Ta Ta N N Ta Ta Ta", "substrate_atoms": 64, "positions_from_the_learned_potential_A": [[-1.17, 8.29, 7.19], [1.19, 5.42, 7.19], [3.56, 4.98, 7.75], [1.19, 3.23, 7.76], [-3.53, 5.99, 9.35], [-1.17, 7.73, 9.35], [1.2, 2.67, 9.91], [-1.17, 5.54, 9.91], [-1.18, 8.31, 13.12], [1.18, 5.44, 13.12], [3.54, 5.0, 13.69], [1.18, 3.25, 13.69], [-3.54, 6.01, 15.28], [-1.18, 7.75, 15.28], [1.18, 2.69, 15.85], [-1.18, 5.56, 15.85], [-1.18, 8.31, 19.04], [1.18, 5.44, 19.04], [3.54, 5.0, 19.61], [1.18, 3.25, 19.61], [-3.54, 6.01, 21.2], [-1.18, 7.75, 21.2], [1.18, 2.69, 21.77], [-1.18, 5.56, 21.77], [-1.17, 8.0, 25.01], [1.12, 4.97, 24.72], [3.46, 4.78, 25.47], [1.19, 2.98, 25.61], [-3.58, 5.82, 26.98], [-1.05, 7.48, 27.15], [1.01, 2.43, 27.82], [-1.4, 5.35, 27.72], [-1.17, 2.79, 7.19], [-3.53, 5.42, 7.19], [-1.17, 4.98, 7.75], [1.19, 8.73, 7.76], [1.19, 5.99, 9.35], [-1.17, 2.22, 9.35], [1.2, 8.17, 9.91], [3.56, 5.54, 9.91], [-1.18, 2.81, 13.12], [-3.54, 5.44, 13.12], [-1.18, 5.0, 13.69], [1.18, 8.76, 13.69], [1.18, 6.01, 15.28], [-1.18, 2.25, 15.28], [1.18, 8.2, 15.85], [3.54, 5.56, 15.85], [-1.18, 2.81, 19.04], [-3.54, 5.44, 19.04], [-1.18, 5.0, 19.61], [1.18, 8.76, 19.61], [1.18, 6.01, 21.2], [-1.18, 2.25, 21.2], [1.18, 8.2, 21.77], [3.54, 5.56, 21.77], [-1.3, 2.53, 24.98], [-3.6, 5.19, 24.84], [-1.09, 4.78, 25.58], [1.18, 8.53, 25.49], [1.13, 5.66, 28.36], [-1.29, 1.93, 27.1], [1.16, 8.03, 27.83], [3.67, 5.26, 27.63], [-0.52, 1.14, 40.81], [-0.51, 2.97, 40.03], [1.15, 8.52, 39.9], [2.54, 3.02, 39.9], [-2.06, 4.48, 40.05], [1.03, 4.49, 40.05], [-0.52, 5.94, 39.61], [2.61, 5.99, 39.76], [-3.65, 5.99, 39.76], [-0.52, 7.89, 38.74], [-0.52, 9.84, 37.83], [1.04, 4.36, 37.75], [-2.07, 4.36, 37.76], [2.63, 5.83, 37.61], [-3.67, 5.83, 37.61], [-0.52, 1.82, 37.4], [-2.1, 7.29, 37.41], [1.05, 7.29, 37.42], [-0.52, 3.7, 36.42], [-0.51, 5.59, 35.46], [-3.66, 5.57, 35.46], [2.64, 5.58, 35.46], [-2.11, 7.07, 35.27], [1.08, 7.07, 35.26], [-0.51, 8.54, 35.11], [-2.1, 3.07, 35.08], [1.06, 3.08, 35.08], [4.2, 4.94, 34.14], [-0.51, 1.33, 33.16], [1.04, 6.8, 33.13], [-2.08, 6.83, 33.14], [-2.09, 2.81, 32.94], [1.06, 2.82, 32.91], [-0.51, 4.32, 32.69], [2.64, 4.31, 32.79], [-3.69, 4.3, 32.81], [-0.48, 6.22, 31.73], [-0.5, 8.18, 30.94], [1.15, 2.59, 30.83], [-2.19, 2.61, 30.9], [2.66, 4.14, 30.56], [1.01, 9.66, 30.55], [4.18, 5.65, 30.64], [-2.21, 5.61, 30.6], [1.12, 5.63, 30.29]], "relaxed_positions_A": [[-1.17, 8.29, 7.19], [1.19, 5.42, 7.19], [3.56, 4.98, 7.75], [1.19, 3.23, 7.76], [-3.53, 5.99, 9.35], [-1.17, 7.73, 9.35], [1.2, 2.67, 9.91], [-1.17, 5.54, 9.91], [-1.18, 8.31, 13.12], [1.18, 5.44, 13.12], [3.54, 5.0, 13.69], [1.18, 3.25, 13.69], [-3.54, 6.01, 15.28], [-1.18, 7.75, 15.28], [1.18, 2.69, 15.85], [-1.18, 5.56, 15.85], [-1.18, 8.31, 19.04], [1.18, 5.44, 19.04], [3.54, 5.0, 19.61], [1.18, 3.25, 19.61], [-3.54, 6.01, 21.2], [-1.18, 7.75, 21.2], [1.18, 2.69, 21.77], [-1.18, 5.56, 21.77], [-1.17, 8.05, 25.0], [1.12, 5.09, 24.87], [3.51, 4.79, 25.48], [1.21, 3.06, 25.58], [-3.6, 5.9, 26.97], [-0.96, 7.46, 27.09], [0.92, 2.51, 27.8], [-1.45, 5.4, 27.73], [-1.17, 2.79, 7.19], [-3.53, 5.42, 7.19], [-1.17, 4.98, 7.75], [1.19, 8.73, 7.76], [1.19, 5.99, 9.35], [-1.17, 2.22, 9.35], [1.2, 8.17, 9.91], [3.56, 5.54, 9.91], [-1.18, 2.81, 13.12], [-3.54, 5.44, 13.12], [-1.18, 5.0, 13.69], [1.18, 8.76, 13.69], [1.18, 6.01, 15.28], [-1.18, 2.25, 15.28], [1.18, 8.2, 15.85], [3.54, 5.56, 15.85], [-1.18, 2.81, 19.04], [-3.54, 5.44, 19.04], [-1.18, 5.0, 19.61], [1.18, 8.76, 19.61], [1.18, 6.01, 21.2], [-1.18, 2.25, 21.2], [1.18, 8.2, 21.77], [3.54, 5.56, 21.77], [-1.33, 2.61, 24.96], [-3.66, 5.25, 24.86], [-1.08, 4.79, 25.61], [1.19, 8.61, 25.46], [1.1, 5.61, 28.36], [-1.28, 1.95, 27.07], [1.15, 8.04, 27.9], [3.65, 5.29, 27.68], [-0.48, 1.15, 40.83], [-0.48, 2.99, 40.04], [1.18, 8.53, 39.91], [2.58, 3.03, 39.91], [-2.03, 4.5, 40.07], [1.06, 4.5, 40.07], [-0.49, 5.95, 39.62], [2.65, 6.0, 39.77], [-3.61, 6.0, 39.78], [-0.49, 7.91, 38.76], [-0.48, 9.86, 37.85], [1.07, 4.38, 37.77], [-2.04, 4.38, 37.77], [2.66, 5.85, 37.63], [-3.64, 5.85, 37.63], [-0.48, 1.84, 37.42], [-2.07, 7.31, 37.43], [1.09, 7.31, 37.43], [-0.49, 3.71, 36.43], [-0.48, 5.61, 35.48], [-3.63, 5.59, 35.48], [2.67, 5.59, 35.48], [-2.08, 7.08, 35.28], [1.11, 7.09, 35.27], [-0.49, 8.56, 35.12], [-2.06, 3.09, 35.08], [1.09, 3.1, 35.08], [4.23, 4.94, 34.15], [-0.47, 1.33, 33.22], [1.09, 6.77, 33.15], [-2.05, 6.81, 33.16], [-2.05, 2.81, 32.96], [1.09, 2.81, 32.95], [-0.47, 4.32, 32.68], [2.66, 4.3, 32.82], [-3.66, 4.28, 32.82], [-0.46, 6.19, 31.69], [-0.5, 8.15, 30.94], [1.17, 2.55, 30.87], [-2.14, 2.53, 30.92], [2.66, 4.09, 30.59], [1.06, 9.59, 30.59], [4.21, 5.6, 30.66], [-2.19, 5.55, 30.62], [1.17, 5.61, 30.3]], "largest_force_eV_per_A": 0.051}, "notes_on_the_results": {"warnings": ["The joined cell has rearranged, moving an atom of O in PbO by 1.3 Å, and another search could end elsewhere."]}, "run_times": ["structure search with the learned potential PET-MAD and D3 (109 atoms): 233 s on 16 vCPUs (AMD EPYC).", "r²SCAN+rVV10 potentials and edges of a bulk crystal in our DFT code (8 atoms): 3 s on 16 vCPUs (AMD EPYC).", "HSE06 band edges of a bulk crystal in our DFT code (8 atoms): 5 s on 16 vCPUs (AMD EPYC).", "r²SCAN+rVV10 relaxation of a slab in our DFT code, 5 runs (45 to 109 atoms): 52 to 216 s each on 16 vCPUs (Intel Xeon).", "r²SCAN+rVV10 single point of a slab in our DFT code, 2 runs (109 atoms): 176 s each on 60 vCPUs (Intel Xeon).", "r²SCAN+rVV10 single point of a slab in our DFT code, 3 runs (45 to 64 atoms): 47 to 107 s each on 16 vCPUs (Intel Xeon)."]}